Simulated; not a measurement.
{"formula": "Ta10Ga6N", "space_group": "P-31m", "property": "Bader charges", "method": {"name": "r²SCAN, with Bader's analysis of the density", "program": "our DFT code", "known_error": "In our tests on over 100 crystals, our DFT code's and VASP's mean charges of an element differed by 0.01 e in the median, and by about 0.3 e at most, in perchlorates, where our DFT code's match a calculation with all the electrons."}, "notes": ["Sites are numbered by element in the order of the structure's list, and are given only where an element's atoms differ by 0.05 e or more.", "A Bader charge is not an oxidation state: in a salt it's usually smaller, and in an alloy it also counts how the atoms share the space.", "Our own script averages the atoms' charges, and gives any maximum of the density on a bond between two like atoms of a non-metal or metalloid to those atoms.", "Electrons between the atoms, as in an electride, count as an atom's unless the density has a maximum there.", "The values leave out spin–orbit coupling."], "values": {"mean_charges_e": {"Ta": 0.82, "Ga": -1.06, "N": -1.84}, "charges_of_unlike_sites_e": {"Ta1": 0.68, "Ta2": 0.64, "Ta3": 0.93}, "mean_basin_volumes_Å3": {"Ta": 15.7, "Ga": 16.7, "N": 10.5}}, "structure": {"cell": {"a": 7.675, "c": 5.238}, "sites": [["Ta", "2c", "1/3", "2/3", 0], ["Ta", "2d", "1/3", "2/3", 0.5], ["Ta", "6k", 0.2348, 0, 0.249], ["Ga", "6k", 0.4025, 0, 0.7455], ["N", "1a", 0, 0, 0]], "relaxed_in": "r²SCAN", "starting_structure": "a guess, made by putting other elements into another crystal's structure, and relaxing or resizing it with learned potentials"}, "ground_state": {"method": "r²SCAN", "program": "our DFT code", "energy_above_hull_meV_per_atom": 0, "magnetic_order": "none"}, "run_times": {"this_property": ["Our DFT code, r²SCAN single point with Bader charges (17 atoms, 490 k-points): 25 s on 16 vCPUs (AMD EPYC)."]}}